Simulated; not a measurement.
{"material": "P2₁3 CoSi(100) on Fm-3m CaO(100)", "family": "metals on semiconductors and insulators", "design": {"substrate": "CaO", "film": "CoSi", "fit": 1}, "method": "One abrupt interface between two stoichiometric slabs in vacuum, at 0 K, with the film strained to the substrate. Indices are on the axes of each space group's standard setting. Each crystal was relaxed beforehand in r²SCAN+rVV10 in VASP. The learned potential PET-MAD ranked its faces and endings, and with D3 chose the arrangement, and but for magnetic metals and some other magnets set the film's thinning and inner displacements and each slab's far face, which DFT holds as they are. r²SCAN+rVV10 in our DFT code (PAW, 480 eV, dipole correction) relaxed up to 6 Å on each side of the interface, and the same atoms of each slab alone, for up to three pairs of endings. The values are those of the pair with the highest work of separation less the cost of its two cuts, which is the potential's less what the bare slabs gain in DFT. Band edges are those of the unstrained bulk crystals in HSE06, plus any spin–orbit shift from r²SCAN in VASP, lined up by the atoms' potentials in each slab's middle, and followed to the interface along any field there.", "check_against_measurements": {"summary": "The barriers were compared with published measurements on 249 pairs, whatever face was measured and with a pair's two barriers related by its measured gap, and were 0.45 eV off for electrons and 0.53 for holes (root mean square), with the largest misses on wide gaps. Their differences between two substrates under one metal beat predicting none, though for electrons only narrowly without the gaps of over 5 eV, but those between two metals on one substrate didn't: they were 0.44 eV off against 0.38, though 70% of those measured at 0.2 eV or more had the right sign. The works were compared with those of 62 pairs, mostly from liquid drops on ceramics or glass and then raised by 28% (the median by which the solid metals' calculated surface energies exceed their liquids' measured surface tensions), and were 0.76 J/m² too high on average, most of all on nitrides, SiC and diamond, and their differences were worse than predicting none (1.04 against 0.54 J/m²). The dipole is unchecked. Where two metals' barriers were calculated to differ by 0.65 eV or more, the measured difference was typically a third of that, so a ranking of metals is the calculation's, and may not hold in real contacts. The 25 electron barriers that were calculated at 0.6 eV or less, with 1.5 eV or more for holes, were 0.5 eV too low on average. About a fifth of the library was added after this comparison: most of its magnets, ordered alloys and semimetals, every crystal of over 24 atoms, and those with Pr, Nd or a noble gas. Eleven electron barriers with those metals, seven of them Cr's, were then 0.77 eV off, or 0.43 without Cr on BN, which was 2.2 eV too low. Three more were stopped unfinished.", "properties": {"electron barrier": {"bar": "missed, with an error in a change of substrate of 0.63 eV, against a bar of 0.40 and 1.31 for predicting no change", "least_change_taken_as_resolved": "0.65 eV"}, "hole barrier": {"bar": "missed, with an error in a change of substrate of 0.80 eV, against a bar of 0.40 and 1.71 for predicting no change", "least_change_taken_as_resolved": "0.8 eV"}}, "failed": {"a barrier's change between two metals on one substrate": "an error of 0.44 eV, against a bar of 0.40 and 0.38 for predicting no change", "work of separation": "an error in a change of 1.04 J/m², against a bar of 0.45 and 0.54 for predicting no change"}}, "known_limit": "Against measurements of liquid metals on crystals with a gap, this method's works of separation did worse than predicting no change. They are those of ideal, clean faces, and can be many times the measured ones, above all on diamond, SiC and nitrides. Our DFT code often warns that a k-mesh, which is shifted off Γ, lacks the crystal's symmetry. For 107 bulk crystals with that warning, the HSE06 gaps were within 0.1 eV of VASP's. Its effect on the slabs is untested.", "warnings": ["Nothing tests how far the two crystals would react in time, or whether this interface could be grown. Other faces, endings or oxygen contents can give very different values."], "substrate": {"formula": "CaO", "space_group": "Fm-3m", "lattice_lengths_A": [4.793, 4.793, 4.793], "face": "(100)", "cells_in_the_ending": 1, "outer_planes_before_relaxing": "CaO, CaO at 2.4 Å", "on_the_relaxed_bare_face": "each element's outermost atom lies at a depth of 0.0 Å for Ca and 0.0 Å for O", "hse06_gap_eV": 5.31, "r2scan_rvv10_gap_without_spin_orbit_coupling_eV": 4.16, "spin_orbit_coupling_included": false, "bare_ionisation_energy_eV": 5.2, "bare_electron_affinity_eV": -0.12}, "film": {"formula": "CoSi", "space_group": "P2_13", "lattice_lengths_A": [4.376, 4.376, 4.376], "face": "(100)", "cells_in_the_ending": 1, "outer_planes_before_relaxing": "CoSi, CoSi at 0.9 Å, CoSi at 2.2 Å", "on_the_relaxed_bare_face": "each element's outermost atom lies at a depth of 0.0 Å for Si and 0.0 Å for Co", "note": "The lattice lengths are the unstrained crystal's, and the bare levels the strained film's.", "bare_work_function_eV": 4.61}, "fit": "5 cells of CoSi(100) on 8 of CaO(100), with [02-1] along [001], in 91.9 Å² and 248 atoms; the film is strained by −2.0% and −2.0% in the plane and +1.9% along its normal", "values": {"electron_barrier_eV": 2.05, "hole_barrier_eV": 3.26, "work_of_separation_J_per_m2": 0.96, "shortest_distance_across_A": 1.77, "interface_dipole_eV": 2.68}, "standard_errors": {}, "definitions": {"electron_barrier_eV": "The substrate's conduction edge less the Fermi level.", "hole_barrier_eV": "The Fermi level less the substrate's valence edge.", "work_of_separation_J_per_m2": "The energy to part the interface into two relaxed slabs, with the film still strained.", "shortest_distance_across_A": "The shortest distance between an atom of the substrate and one of the film.", "interface_dipole_eV": "How far joining raises the film's levels against the substrate's, from where a common vacuum level puts them."}, "search": ["the learned potential PET-MAD, with D3's dispersion, relaxed 32 placings, and has a work of separation of 1.10 J/m² for this one", "CaO ends, before relaxing and in one cell of its face, in CaO, CaO at 2.4 Å", "CoSi ends, before relaxing and in one cell of its face, in CoSi, CoSi at 0.9 Å, CoSi at 2.2 Å", "CoSi is chiral, and the search may have laid it in either hand"], "other_endings": [], "bonding": "shortest distance across 1.77 Å (Si–O, the film's atom first); contacts within 1.17 times their covalent radii and 0.7 Å of both atoms' shortest: Si–O 2.2 per nm² at 1.77–1.78 Å, Co–O 1.1 per nm² at 2.17 Å, Co–Ca 7.6 per nm² at 2.75–3.31 Å, Si–Ca 6.5 per nm² at 2.89–3.27 Å", "structure": {"cell_A": [[6.778, 6.778, 0.0], [-6.778, 6.778, 0.0], [0.0, 0.0, 44.8]], "symbols": "Ca O Ca O Ca O Ca O Ca O Ca O Ca O Ca O Ca O Ca O Ca O Ca O Ca O Ca O Ca O Ca O Ca O Ca O Ca O Ca O Ca O Ca O Ca O Ca O Ca O Ca O Ca O Ca O Ca O Ca O Ca O Ca O Ca O Ca O Ca O Ca O Ca O Ca O Ca O Ca O Ca O Ca O Ca O Ca O Ca O Ca O Ca O Ca O Ca O Ca O Ca O Ca O Ca O Ca O Ca O Ca O Ca O Ca O Ca O Ca O Ca O Ca O Ca O Ca O Co Si Si Co Co Si Si Co Co Si Si Co Co Si Si Co Co Si Si Co Co Si Si Co Co Si Si Co Co Si Si Co Co Si Si Co Co Si Si Co Co Si Si Co Co Si Si Co Co Si Si Co Co Si Si Co Co Si Si Co Co Si Si Co Co Si Si Co Co Si Si Co Co Si Si Co Co Si Si Co Co Si Si Co Co Si Si Co Co Si Si Co Co Si Si Co Co Si Si Co Co Si Si Co Co Si Si Co Co Si Si Co Co Si Si Co Co Si Si Co", "substrate_atoms": 128, "positions_from_the_learned_potential_A": [[-1.69, 5.08, 6.84], [3.39, 10.16, 6.87], [3.39, 10.17, 9.21], [-1.7, 5.08, 9.22], [-1.69, 5.08, 11.6], [-3.39, 3.39, 11.6], [-3.39, 3.39, 14.0], [-1.69, 5.08, 14.0], [-1.69, 5.08, 16.39], [-3.39, 3.39, 16.39], [-3.39, 3.39, 18.79], [-1.69, 5.08, 18.79], [-1.72, 5.09, 21.12], [3.38, 10.11, 21.22], [-3.28, 3.46, 23.67], [-1.73, 5.12, 23.34], [-1.69, 8.47, 6.84], [-3.39, 6.78, 6.87], [-3.39, 6.78, 9.21], [-1.7, 8.47, 9.22], [-1.69, 8.47, 11.6], [-3.39, 6.78, 11.6], [-3.39, 6.78, 14.0], [-1.69, 8.47, 14.0], [-1.69, 8.47, 16.39], [-3.39, 6.78, 16.39], [-3.39, 6.78, 18.79], [-1.69, 8.47, 18.79], [-1.7, 8.5, 21.17], [-3.36, 6.81, 21.15], [-3.44, 6.75, 23.53], [-1.75, 8.63, 23.99], [-5.08, 8.47, 6.84], [-0.0, 13.55, 6.87], [0.0, 13.56, 9.21], [1.69, 1.69, 9.22], [1.69, 1.69, 11.6], [0.0, 0.0, 11.6], [-0.0, 0.0, 14.0], [1.69, 1.69, 14.0], [1.69, 1.69, 16.39], [0.0, 0.0, 16.39], [-0.0, 0.0, 18.79], [1.69, 1.69, 18.79], [-5.08, 8.48, 21.11], [6.74, 6.76, 21.2], [-6.61, 6.86, 23.59], [-5.08, 8.47, 23.31], [1.7, 5.08, 6.84], [-0.0, 3.39, 6.87], [0.0, 3.39, 9.21], [1.69, 5.08, 9.22], [1.69, 5.08, 11.6], [0.0, 3.39, 11.6], [0.0, 3.39, 14.0], [1.69, 5.08, 14.0], [1.69, 5.08, 16.39], [0.0, 3.39, 16.39], [-0.0, 3.39, 18.79], [1.69, 5.08, 18.79], [1.71, 5.11, 21.14], [-0.02, 3.39, 21.11], [-0.01, 3.43, 23.43], [1.66, 5.12, 23.34], [1.7, 8.47, 6.84], [-0.0, 6.78, 6.87], [0.0, 6.78, 9.21], [1.69, 8.47, 9.22], [1.69, 8.47, 11.6], [0.0, 6.78, 11.6], [-0.0, 6.78, 14.0], [1.69, 8.47, 14.0], [1.69, 8.47, 16.39], [0.0, 6.78, 16.39], [-0.0, 6.78, 18.79], [1.69, 8.47, 18.79], [1.71, 8.46, 21.22], [-0.01, 6.86, 21.22], [-0.05, 6.63, 23.62], [1.77, 8.29, 23.91], [1.7, 11.86, 6.84], [-0.0, 10.16, 6.87], [0.0, 10.17, 9.21], [1.69, 11.86, 9.22], [1.69, 11.86, 11.6], [-0.0, 10.17, 11.6], [-0.0, 10.17, 14.0], [1.69, 11.86, 14.0], [-5.08, 5.08, 16.39], [-0.0, 10.17, 16.39], [-0.0, 10.17, 18.79], [1.69, 11.86, 18.79], [1.69, 11.83, 21.17], [-0.01, 10.12, 21.29], [0.02, 10.31, 23.78], [1.7, 11.84, 23.39], [-1.69, 11.86, 6.84], [-3.39, 10.16, 6.87], [-3.39, 10.17, 9.21], [5.08, 5.08, 9.22], [5.08, 5.08, 11.6], [3.39, 3.39, 11.6], [3.39, 3.39, 14.0], [5.08, 5.08, 14.0], [5.08, 5.08, 16.39], [3.39, 3.39, 16.39], [3.39, 3.39, 18.79], [5.08, 5.08, 18.79], [-1.69, 11.85, 21.25], [-3.35, 10.18, 21.18], [3.15, 3.43, 23.62], [-1.79, 11.75, 23.73], [5.08, 8.47, 6.84], [3.39, 6.78, 6.87], [3.39, 6.78, 9.21], [5.08, 8.47, 9.22], [5.08, 8.47, 11.6], [3.39, 6.78, 11.6], [3.39, 6.78, 14.0], [5.08, 8.47, 14.0], [-1.69, 1.69, 16.39], [3.39, 6.78, 16.39], [3.39, 6.78, 18.79], [5.08, 8.47, 18.79], [5.09, 8.46, 21.2], [3.42, 6.8, 21.25], [3.49, 6.68, 23.74], [-1.57, 1.75, 23.74], [2.21, 4.51, 37.89], [-4.48, 9.0, 37.96], [-2.52, 10.66, 37.28], [0.3, 2.91, 37.04], [2.65, 3.06, 35.75], [1.14, 1.25, 35.77], [0.56, 3.72, 34.93], [-3.63, 7.42, 34.85], [2.19, 4.54, 33.58], [-4.44, 9.05, 33.54], [-2.5, 10.67, 32.72], [0.33, 2.89, 32.67], [2.65, 3.06, 31.37], [1.15, 1.26, 31.32], [0.57, 3.7, 30.49], [-3.63, 7.42, 30.47], [2.2, 4.51, 29.16], [-4.42, 9.03, 29.05], [-2.49, 10.65, 28.2], [0.33, 2.85, 28.23], [2.71, 3.05, 26.88], [1.09, 1.33, 26.64], [0.61, 3.81, 26.18], [-3.62, 7.41, 26.27], [-0.5, 9.93, 37.89], [-0.42, 7.64, 37.96], [1.54, 9.31, 37.28], [-2.41, 8.33, 37.04], [-0.06, 8.48, 35.75], [-1.57, 6.67, 35.77], [-2.15, 9.14, 34.93], [0.44, 6.06, 34.85], [-0.52, 9.96, 33.58], [-0.37, 7.7, 33.54], [1.56, 9.31, 32.72], [-2.38, 8.32, 32.67], [-0.06, 8.49, 31.37], [-1.57, 6.68, 31.32], [-2.15, 9.14, 30.49], [0.44, 6.05, 30.46], [-0.53, 9.96, 29.17], [-0.35, 7.69, 29.08], [1.58, 9.29, 28.3], [-2.35, 8.33, 28.28], [-0.07, 8.51, 26.95], [-1.55, 6.7, 26.78], [-2.04, 8.97, 25.71], [0.53, 6.09, 26.25], [-5.93, 7.22, 37.89], [0.94, 11.71, 37.96], [-3.88, 6.59, 37.28], [-1.06, 12.4, 37.04], [-5.48, 5.77, 35.75], [-0.21, 10.74, 35.77], [5.99, 6.43, 34.93], [1.79, 10.13, 34.85], [-5.94, 7.25, 33.58], [0.98, 11.77, 33.54], [-3.86, 6.6, 32.72], [-1.02, 12.38, 32.67], [-5.48, 5.77, 31.37], [-0.21, 10.75, 31.32], [5.98, 6.42, 30.51], [1.79, 10.12, 30.46], [-5.98, 7.26, 29.19], [0.97, 11.76, 29.13], [-3.86, 6.61, 28.34], [-1.05, 12.38, 28.29], [-5.56, 5.84, 27.05], [-0.28, 10.76, 26.82], [5.96, 6.53, 26.26], [1.8, 10.27, 26.3], [-1.86, 5.87, 37.89], [-1.77, 3.58, 37.96], [0.19, 5.24, 37.28], [-3.77, 4.26, 37.04], [-1.42, 4.41, 35.75], [3.86, 9.39, 35.77], [-3.5, 5.08, 34.93], [-0.92, 2.0, 34.85], [-1.88, 5.89, 33.58], [-1.73, 3.63, 33.54], [0.21, 5.24, 32.72], [-3.73, 4.25, 32.67], [-1.41, 4.42, 31.37], [3.86, 9.4, 31.32], [-3.5, 5.07, 30.52], [-0.91, 2.0, 30.45], [-1.86, 5.89, 29.2], [-1.71, 3.62, 29.11], [0.22, 5.25, 28.31], [-3.72, 4.28, 28.35], [-1.44, 4.43, 27.01], [3.79, 9.42, 26.78], [-3.5, 5.19, 26.23], [-0.96, 2.01, 25.9], [3.56, 8.58, 37.89], [3.65, 6.29, 37.96], [-1.17, 1.17, 37.28], [1.65, 6.98, 37.04], [4.01, 7.12, 35.75], [2.5, 5.32, 35.77], [1.92, 7.79, 34.93], [4.5, 4.71, 34.85], [3.55, 8.61, 33.58], [3.69, 6.34, 33.54], [-1.15, 1.18, 32.72], [1.69, 6.96, 32.67], [4.01, 7.13, 31.37], [2.5, 5.33, 31.32], [1.92, 7.77, 30.5], [4.5, 4.7, 30.44], [3.55, 8.6, 29.18], [3.68, 6.32, 29.09], [-1.18, 1.2, 28.26], [1.71, 6.96, 28.29], [3.93, 7.18, 26.95], [2.58, 5.34, 26.69], [1.76, 8.1, 25.66], [4.65, 4.75, 25.84]], "relaxed_positions_A": [[-1.69, 5.08, 6.84], [3.39, 10.16, 6.87], [3.39, 10.17, 9.21], [-1.7, 5.08, 9.22], [-1.69, 5.08, 11.6], [-3.39, 3.39, 11.6], [-3.39, 3.39, 14.0], [-1.69, 5.08, 14.0], [-1.69, 5.08, 16.39], [-3.39, 3.39, 16.39], [-3.39, 3.39, 18.79], [-1.69, 5.08, 18.79], [-1.72, 5.09, 21.13], [3.36, 10.11, 21.19], [-3.29, 3.44, 23.64], [-1.74, 5.11, 23.36], [-1.69, 8.47, 6.84], [-3.39, 6.78, 6.87], [-3.39, 6.78, 9.21], [-1.7, 8.47, 9.22], [-1.69, 8.47, 11.6], [-3.39, 6.78, 11.6], [-3.39, 6.78, 14.0], [-1.69, 8.47, 14.0], [-1.69, 8.47, 16.39], [-3.39, 6.78, 16.39], [-3.39, 6.78, 18.79], [-1.69, 8.47, 18.79], [-1.71, 8.49, 21.17], [-3.37, 6.81, 21.15], [-3.47, 6.73, 23.54], [-1.77, 8.65, 24.04], [-5.08, 8.47, 6.84], [-0.0, 13.55, 6.87], [0.0, 13.56, 9.21], [1.69, 1.69, 9.22], [1.69, 1.69, 11.6], [0.0, 0.0, 11.6], [0.0, 0.0, 14.0], [1.69, 1.69, 14.0], [1.69, 1.69, 16.39], [0.0, 0.0, 16.39], [0.0, 0.0, 18.79], [1.69, 1.69, 18.79], [-5.09, 8.47, 21.12], [6.75, 6.74, 21.18], [-6.67, 6.85, 23.55], [-5.09, 8.45, 23.33], [1.7, 5.08, 6.84], [-0.0, 3.39, 6.87], [0.0, 3.39, 9.21], [1.69, 5.08, 9.22], [1.69, 5.08, 11.6], [0.0, 3.39, 11.6], [0.0, 3.39, 14.0], [1.69, 5.08, 14.0], [1.69, 5.08, 16.39], [0.0, 3.39, 16.39], [0.0, 3.39, 18.79], [1.69, 5.08, 18.79], [1.69, 5.1, 21.15], [-0.02, 3.39, 21.11], [-0.03, 3.4, 23.44], [1.64, 5.11, 23.38], [1.7, 8.47, 6.84], [-0.0, 6.78, 6.87], [0.0, 6.78, 9.21], [1.69, 8.47, 9.22], [1.69, 8.47, 11.6], [0.0, 6.78, 11.6], [0.0, 6.78, 14.0], [1.69, 8.47, 14.0], [1.69, 8.47, 16.39], [0.0, 6.78, 16.39], [0.0, 6.78, 18.79], [1.69, 8.47, 18.79], [1.7, 8.46, 21.21], [-0.02, 6.85, 21.23], [-0.06, 6.63, 23.64], [1.77, 8.29, 23.94], [1.7, 11.86, 6.84], [-0.0, 10.16, 6.87], [0.0, 10.17, 9.21], [1.69, 11.86, 9.22], [1.69, 11.86, 11.6], [0.0, 10.17, 11.6], [0.0, 10.17, 14.0], [1.69, 11.86, 14.0], [-5.08, 5.08, 16.39], [0.0, 10.17, 16.39], [0.0, 10.17, 18.79], [1.69, 11.86, 18.79], [1.69, 11.83, 21.17], [-0.02, 10.11, 21.28], [0.02, 10.29, 23.75], [1.69, 11.82, 23.39], [-1.69, 11.86, 6.84], [-3.39, 10.16, 6.87], [-3.39, 10.17, 9.21], [5.08, 5.08, 9.22], [5.08, 5.08, 11.6], [3.39, 3.39, 11.6], [3.39, 3.39, 14.0], [5.08, 5.08, 14.0], [5.08, 5.08, 16.39], [3.39, 3.39, 16.39], [3.39, 3.39, 18.79], [5.08, 5.08, 18.79], [-1.7, 11.84, 21.23], [-3.37, 10.17, 21.18], [3.16, 3.42, 23.63], [-1.78, 11.75, 23.7], [5.08, 8.47, 6.84], [3.39, 6.78, 6.87], [3.39, 6.78, 9.21], [5.08, 8.47, 9.22], [5.08, 8.47, 11.6], [3.39, 6.78, 11.6], [3.39, 6.78, 14.0], [5.08, 8.47, 14.0], [-1.69, 1.69, 16.39], [3.39, 6.78, 16.39], [3.39, 6.78, 18.79], [5.08, 8.47, 18.79], [5.08, 8.46, 21.18], [3.4, 6.78, 21.23], [3.49, 6.69, 23.69], [-1.63, 1.72, 23.55], [2.22, 4.51, 37.94], [-4.47, 9.0, 38.01], [-2.51, 10.66, 37.33], [0.31, 2.91, 37.09], [2.66, 3.06, 35.81], [1.16, 1.25, 35.82], [0.58, 3.72, 34.99], [-3.62, 7.42, 34.91], [2.2, 4.54, 33.64], [-4.43, 9.06, 33.59], [-2.49, 10.67, 32.78], [0.34, 2.89, 32.72], [2.67, 3.06, 31.42], [1.16, 1.26, 31.37], [0.59, 3.71, 30.54], [-3.61, 7.42, 30.51], [2.23, 4.52, 29.18], [-4.4, 9.04, 29.08], [-2.47, 10.66, 28.25], [0.35, 2.88, 28.27], [2.76, 3.06, 26.88], [1.14, 1.35, 26.67], [0.65, 3.82, 26.24], [-3.59, 7.41, 26.3], [-0.49, 9.93, 37.94], [-0.41, 7.64, 38.01], [1.55, 9.31, 37.33], [-2.4, 8.33, 37.09], [-0.05, 8.48, 35.81], [-1.56, 6.68, 35.82], [-2.14, 9.14, 34.99], [0.45, 6.06, 34.91], [-0.51, 9.96, 33.64], [-0.36, 7.7, 33.59], [1.57, 9.31, 32.78], [-2.37, 8.32, 32.72], [-0.05, 8.49, 31.42], [-1.55, 6.69, 31.37], [-2.13, 9.14, 30.54], [0.46, 6.05, 30.51], [-0.51, 9.95, 29.18], [-0.33, 7.69, 29.12], [1.6, 9.31, 28.31], [-2.32, 8.34, 28.28], [-0.06, 8.52, 26.95], [-1.52, 6.7, 26.8], [-2.02, 9.01, 25.76], [0.58, 6.12, 26.27], [-5.91, 7.22, 37.94], [0.95, 11.71, 38.01], [-3.87, 6.6, 37.33], [-1.05, 12.4, 37.09], [-5.47, 5.77, 35.81], [-0.2, 10.74, 35.82], [6.0, 6.43, 34.99], [1.8, 10.13, 34.91], [-5.93, 7.25, 33.64], [0.99, 11.77, 33.59], [-3.85, 6.6, 32.78], [-1.01, 12.38, 32.72], [-5.47, 5.78, 31.42], [-0.2, 10.75, 31.37], [5.99, 6.43, 30.55], [1.81, 10.12, 30.5], [-5.97, 7.27, 29.2], [0.98, 11.76, 29.15], [-3.84, 6.62, 28.38], [-1.04, 12.4, 28.29], [-5.53, 5.85, 27.06], [-0.25, 10.77, 26.85], [5.98, 6.57, 26.28], [1.82, 10.3, 26.28], [-1.85, 5.87, 37.94], [-1.76, 3.58, 38.01], [0.2, 5.24, 37.33], [-3.76, 4.27, 37.09], [-1.41, 4.41, 35.81], [3.87, 9.39, 35.82], [-3.49, 5.08, 34.99], [-0.91, 2.0, 34.91], [-1.87, 5.9, 33.64], [-1.72, 3.63, 33.59], [0.22, 5.25, 32.78], [-3.72, 4.25, 32.72], [-1.4, 4.42, 31.42], [3.87, 9.4, 31.37], [-3.49, 5.08, 30.57], [-0.9, 1.99, 30.5], [-1.85, 5.9, 29.22], [-1.7, 3.63, 29.16], [0.26, 5.26, 28.36], [-3.7, 4.29, 28.36], [-1.4, 4.45, 27.04], [3.82, 9.45, 26.81], [-3.46, 5.2, 26.28], [-0.93, 2.04, 26.04], [3.58, 8.58, 37.94], [3.66, 6.29, 38.01], [-1.16, 1.17, 37.33], [1.66, 6.98, 37.09], [4.02, 7.13, 35.81], [2.51, 5.32, 35.82], [1.93, 7.79, 34.99], [4.51, 4.71, 34.91], [3.56, 8.61, 33.64], [3.71, 6.34, 33.59], [-1.14, 1.18, 32.78], [1.7, 6.96, 32.72], [4.02, 7.13, 31.42], [2.51, 5.33, 31.37], [1.93, 7.78, 30.54], [4.53, 4.7, 30.48], [3.56, 8.6, 29.19], [3.7, 6.34, 29.13], [-1.18, 1.21, 28.3], [1.74, 6.99, 28.3], [3.9, 7.2, 26.93], [2.63, 5.32, 26.77], [1.8, 8.13, 25.7], [4.71, 4.79, 25.83]], "largest_force_eV_per_A": 0.041}, "run_times": ["structure search with the learned potential PET-MAD and D3 (248 atoms): 299 s on 16 vCPUs (AMD EPYC).", "r²SCAN+rVV10 potentials and edges of a bulk crystal in our DFT code (2 atoms): 4 s on 16 vCPUs (AMD EPYC).", "HSE06 band edges of a bulk crystal in our DFT code (2 atoms): 9 s on 16 vCPUs (AMD EPYC).", "r²SCAN+rVV10 relaxation of a slab in our DFT code, 3 runs (120 to 248 atoms): 80 to 636 s each on 16 vCPUs (AMD EPYC, Intel Xeon).", "r²SCAN+rVV10 single point of a slab in our DFT code (248 atoms): 505 s on 60 vCPUs (Intel Xeon).", "r²SCAN+rVV10 single point of a slab in our DFT code, 2 runs (120 to 128 atoms): 76 to 130 s each on 16 vCPUs (AMD EPYC)."]}